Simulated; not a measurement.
{"series": "Defects on a site of B in zinc-blende BAs, at the charge -1", "what_changes": "the guest", "about": "These values are gathered from the members' own records, and the series may have further members that aren't given here. A pair of members is compared in the methods that have both. The methods disagree on it if two put it in opposite orders, each by more than any stated margin, and it's otherwise too close to tell if one is within that margin. Signs are counted likewise. A percentage is null where the mean size is within the margin. Agreement between methods doesn't show that they're right.", "quantities": [{"quantity": "the relaxation volume with the Fermi level tied to the valence band's edge, in Å³", "methods_and_checks": ["Plane-wave PAW DFT, from supercells' stresses, with each method on its own lattice. Against measurements, and as a share of their mean size, HSE06 missed the volumes of 12 dopants in Si, Ge, GaAs and diamond by 20% on average, the pressure shifts of 16 levels in Si, Ge, GaAs and InP by 19%, and the traceless dipoles of 6 defects in Si and diamond by 26%, with every clear sign right. Most of those levels' shifts are largely the band's own. No other host was checked, and so no oxide or nitride."], "members": [{"member": "Be on a site of B", "HSE06": 5.4, "DD-r²SCAN": 5.4, "r²SCAN": 5.4}, {"member": "Co on a site of B", "HSE06": 13.0, "DD-r²SCAN": 12.4, "r²SCAN": 11.5}, {"member": "Cr on a site of B", "HSE06": 17.0, "DD-r²SCAN": 17.0, "r²SCAN": 16.6}, {"member": "Cu on a site of B", "HSE06": 11.5, "DD-r²SCAN": 11.2, "r²SCAN": 11.2}, {"member": "Fe on a site of B", "HSE06": 15.3, "DD-r²SCAN": 14.9, "r²SCAN": 14.2}, {"member": "Mn on a site of B", "HSE06": 18.0, "DD-r²SCAN": 17.8, "r²SCAN": 17.3}, {"member": "Ni on a site of B", "HSE06": 11.2, "DD-r²SCAN": 10.8, "r²SCAN": 10.2}, {"member": "Ti on a site of B", "HSE06": 20.7, "DD-r²SCAN": 20.8, "r²SCAN": 20.5}, {"member": "Zn on a site of B", "HSE06": 14.5, "DD-r²SCAN": 14.2, "r²SCAN": 14.2}, {"member": "a vacancy of B", "HSE06": -1.8, "DD-r²SCAN": -1.5, "r²SCAN": -1.5}, {"member": "vanadium on a site of B", "HSE06": 12.0, "DD-r²SCAN": 12.3, "r²SCAN": 11.7}], "agreement": {"margin": 0.7, "all methods": {"on_each_member's_sign": {"agree": 11, "disagree": 0}, "on_each_pair's_order": {"agree": 49, "disagree": 0, "too_close_to_tell": 6}}, "DD-r²SCAN against HSE06": {"on_each_member's_sign": {"agree": 11, "disagree": 0}, "on_each_pair's_order": {"agree": 51, "disagree": 0, "too_close_to_tell": 4}, "mean_difference": -0.136, "mean_absolute_difference_as_percent_of_the_mean_size": 2.1, "mean_absolute_difference_in_changes_between_members_as_percent_of_their_mean_size": 5.1}, "r²SCAN against HSE06": {"on_each_member's_sign": {"agree": 11, "disagree": 0}, "on_each_pair's_order": {"agree": 49, "disagree": 0, "too_close_to_tell": 6}, "mean_difference": -0.5, "mean_absolute_difference_as_percent_of_the_mean_size": 4.3, "mean_absolute_difference_in_changes_between_members_as_percent_of_their_mean_size": 8.8}}}]}